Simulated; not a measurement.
{"material": "P-3m1 SrMg₂N₂(10-11) on P6₃mc CdSe(11-20)", "family": "junctions of semiconductors and insulators", "design": {"substrate": "CdSe", "film": "SrMg2N2", "fit": 1}, "method": "One abrupt interface between two stoichiometric slabs in vacuum, at 0 K, with the film strained to the substrate. Indices are on the axes of each space group's standard setting. Each crystal was relaxed beforehand in r²SCAN+rVV10 in VASP. The learned potential PET-MAD ranked its faces and endings, and with D3 chose the arrangement, and but for magnetic metals and some other magnets set the film's thinning and inner displacements and each slab's far face, which DFT holds as they are. r²SCAN+rVV10 in our DFT code (PAW, 480 eV, dipole correction) relaxed up to 6 Å on each side of the interface, and the same atoms of each slab alone, for up to three pairs of endings. The values are those of the pair with the highest work of separation less the cost of its two cuts, which is the potential's less what the bare slabs gain in DFT. Band edges are those of the unstrained bulk crystals in HSE06, plus any spin–orbit shift from r²SCAN in VASP, lined up by the atoms' potentials in each slab's middle, and followed to the interface along any field there.", "check_against_measurements": {"summary": "The valence offsets were compared with published measurements on 103 pairs, whatever face was measured, and the conduction offsets on 40, many of them derived from measured gaps. They were 0.91 and 0.93 eV off (root mean square). Half of the valence offsets were within 0.38 eV, but 19 missed by over 1 eV, and the worst by 3.9 eV. Sorted afterwards, those with a face that is said to be made neutral by a partly filled plane, or with a warning of a field, did no better than predicting no change, and those with a gap of over 6 eV were about 1.2 eV off. The work and the dipole are unchecked. About a fifth of the library was added after this comparison: most of its magnets, ordered alloys and semimetals, every crystal of over 24 atoms, and those with Pr, Nd or a noble gas.", "properties": {"valence offset": {"bar": "missed, with a mean error in a change of 0.92 eV, against a bar of 0.35 and 1.76 for predicting no change", "least_change_taken_as_resolved": "0.95 eV"}, "conduction offset": {"bar": "missed, with a mean error in a change of 0.70 eV, against a bar of 0.35 and 1.42 for predicting no change", "least_change_taken_as_resolved": "0.95 eV"}}}, "warnings": ["Nothing tests how far the two crystals would react in time, or whether this interface could be grown. Other faces, endings or oxygen contents can give very different values."], "substrate": {"formula": "CdSe", "space_group": "P6_3mc", "lattice_lengths_A": [4.328, 4.328, 7.049], "face": "(11-20)", "cells_in_the_ending": 1, "outer_planes_before_relaxing": "Cd₂Se₂, Cd₂Se₂ at 2.2 Å", "on_the_relaxed_bare_face": "each element's outermost atom lies at a depth of 0.0 Å for Se and 0.7 Å for Cd", "hse06_gap_eV": 1.46, "r2scan_rvv10_gap_without_spin_orbit_coupling_eV": 1.08, "spin_orbit_coupling_included": true, "bare_ionisation_energy_eV": 6.15, "bare_electron_affinity_eV": 4.69}, "film": {"formula": "SrMg2N2", "space_group": "P-3m1", "lattice_lengths_A": [3.603, 3.603, 6.334], "face": "(10-11)", "cells_in_the_ending": 1, "outer_planes_before_relaxing": "Mg, SrN₂ at 0.8 Å, Mg at 1.7 Å, Mg at 2.8 Å", "on_the_relaxed_bare_face": "each element's outermost atom lies at a depth of 0.0 Å for Mg, 0.4 Å for Sr and 0.5 Å for N", "note": "The lattice lengths are the unstrained crystal's, and the bare levels the strained film's.", "hse06_gap_eV": 2.95, "r2scan_rvv10_gap_without_spin_orbit_coupling_eV": 2.42, "spin_orbit_coupling_included": true, "bare_ionisation_energy_eV": 3.88, "bare_electron_affinity_eV": 0.94}, "fit": "4 cells of SrMg₂N₂(10-11) on 2 of CdSe(11-20), with [1-210] along [1-100], in 105.7 Å² and 228 atoms; the film is strained by +4.0% and −0.2% in the plane and −1.1% along its normal", "values": {"valence_offset_eV": 0.4, "conduction_offset_eV": 1.88, "work_of_separation_J_per_m2": 0.58, "shortest_distance_across_A": 2.31, "interface_dipole_eV": -1.87, "alignment": "staggered (type II), with the lower conduction edge in CdSe and the higher valence edge in SrMg₂N₂"}, "standard_errors": {}, "definitions": {"valence_offset_eV": "The film's valence edge less the substrate's.", "conduction_offset_eV": "The film's conduction edge less the substrate's.", "work_of_separation_J_per_m2": "The energy to part the interface into two relaxed slabs, with the film still strained.", "shortest_distance_across_A": "The shortest distance between an atom of the substrate and one of the film.", "interface_dipole_eV": "How far joining raises the film's levels against the substrate's, from where a common vacuum level puts them."}, "search": ["the learned potential PET-MAD, with D3's dispersion, relaxed 32 placings, and has a work of separation of 0.68 J/m² for this one", "CdSe ends, before relaxing and in one cell of its face, in Cd₂Se₂, Cd₂Se₂ at 2.2 Å", "SrMg₂N₂ ends, before relaxing and in one cell of its face, in Mg, SrN₂ at 0.8 Å, Mg at 1.7 Å, Mg at 2.8 Å"], "other_endings": [], "bonding": "shortest distance across 2.31 Å (N–Cd, the film's atom first); contacts within 1.17 times their covalent radii and 0.7 Å of both atoms' shortest: N–Cd 2.8 per nm² at 2.31–2.39 Å, Mg–Se 1.9 per nm² at 2.64–2.87 Å, Mg–Cd 2.8 per nm² at 2.91–2.97 Å, Sr–Se 2.8 per nm² at 3.02–3.51 Å", "structure": {"cell_A": [[0.0, 7.497, 0.0], [-14.097, 0.0, 0.0], [0.0, 0.0, 56.0]], "symbols": "Cd Cd Se Se Cd Cd Se Se Cd Cd Se Se Cd Cd Se Se Cd Cd Se Se Cd Cd Se Se Cd Cd Se Se Cd Cd Se Se Cd Cd Se Se Cd Cd Se Se Cd Cd Se Se Cd Cd Se Se Cd Cd Se Se Cd Cd Se Se Cd Cd Se Se Cd Cd Se Se Cd Cd Se Se Cd Cd Se Se Cd Cd Se Se Cd Cd Se Se Cd Cd Se Se Cd Cd Se Se Mg N Sr N Mg Mg N Sr N Mg Mg N Sr N Mg Mg N Sr N Mg Mg N Sr N Mg Mg N Sr N Mg Mg N Sr N Mg Mg N Sr N Mg Mg N Sr N Mg Mg N Sr N Mg Mg N Sr N Mg Mg N Sr N Mg Mg N Sr N Mg Mg N Sr N Mg Mg N Sr N Mg Mg N Sr N Mg Mg N Sr N Mg Mg N Sr N Mg Mg N Sr N Mg Mg N Sr N Mg Mg N Sr N Mg Mg N Sr N Mg Mg N Sr N Mg Mg N Sr N Mg Mg N Sr N Mg Mg N Sr N Mg Mg N Sr N Mg Mg N Sr N Mg", "substrate_atoms": 88, "positions_from_the_learned_potential_A": [[-0.38, 4.56, 7.84], [-3.91, 2.93, 7.84], [-2.79, 5.13, 7.15], [-6.31, 2.36, 7.15], [-0.02, 1.24, 9.39], [-3.55, 6.25, 9.39], [-2.7, 1.27, 9.48], [-6.23, 6.22, 9.48], [-0.03, 4.98, 11.66], [-3.56, 2.51, 11.66], [-2.69, 5.01, 11.6], [-6.21, 2.48, 11.6], [-0.0, 1.25, 13.78], [-3.53, 6.25, 13.78], [-2.65, 1.25, 13.78], [-6.18, 6.25, 13.78], [-0.0, 5.0, 15.95], [-3.53, 2.5, 15.95], [-2.65, 5.0, 15.95], [-6.18, 2.5, 15.95], [-0.0, 1.25, 18.11], [-3.53, 6.25, 18.11], [-2.65, 1.25, 18.11], [-6.18, 6.25, 18.11], [-0.0, 5.0, 20.28], [-3.53, 2.5, 20.28], [-2.65, 5.0, 20.28], [-6.18, 2.5, 20.28], [-0.0, 1.25, 22.44], [-3.53, 6.25, 22.44], [-2.65, 1.25, 22.44], [-6.18, 6.25, 22.44], [-14.06, 4.96, 24.6], [-3.47, 2.52, 24.62], [-2.62, 5.03, 24.58], [-6.12, 2.66, 24.48], [-0.22, 0.92, 26.57], [-3.57, 6.34, 26.63], [-2.78, 1.35, 26.95], [-6.23, 6.48, 26.81], [-0.22, 4.28, 28.93], [-3.55, 2.58, 29.3], [-2.71, 5.05, 28.73], [-6.2, 2.91, 28.81], [-7.43, 4.56, 7.84], [-10.96, 2.93, 7.84], [-9.83, 5.13, 7.15], [-13.36, 2.36, 7.15], [-7.07, 1.24, 9.39], [-10.6, 6.25, 9.39], [-9.75, 1.27, 9.48], [-13.27, 6.22, 9.48], [-7.08, 4.98, 11.66], [-10.6, 2.51, 11.66], [-9.74, 5.01, 11.6], [-13.26, 2.48, 11.6], [-7.05, 1.25, 13.78], [-10.57, 6.25, 13.78], [-9.7, 1.25, 13.78], [-13.23, 6.25, 13.78], [-7.05, 5.0, 15.95], [-10.57, 2.5, 15.95], [-9.7, 5.0, 15.95], [-13.23, 2.5, 15.95], [-7.05, 1.25, 18.11], [-10.57, 6.25, 18.11], [-9.7, 1.25, 18.11], [-13.23, 6.25, 18.11], [-7.05, 5.0, 20.28], [-10.57, 2.5, 20.28], [-9.7, 5.0, 20.28], [-13.23, 2.5, 20.28], [-7.05, 1.25, 22.44], [-10.57, 6.25, 22.44], [-9.7, 1.25, 22.44], [-13.23, 6.25, 22.44], [-7.08, 5.12, 24.65], [-10.6, 2.48, 24.54], [-9.73, 4.99, 24.61], [-13.25, 2.42, 24.65], [-6.85, 1.55, 26.69], [-10.71, 6.35, 26.64], [-9.55, 1.23, 26.67], [-13.32, 5.99, 26.95], [-7.24, 5.59, 29.03], [-10.84, 2.96, 28.04], [-9.98, 5.2, 28.92], [-13.14, 1.97, 28.72], [-1.06, 2.23, 48.85], [-1.98, 0.35, 48.39], [-4.17, 2.24, 48.4], [-13.21, 2.23, 47.97], [-0.03, 0.35, 47.32], [-2.5, 0.36, 46.31], [-3.46, 2.23, 45.67], [-12.53, 2.23, 45.46], [-0.54, 0.36, 45.27], [-1.48, 2.23, 44.66], [-3.89, 2.23, 43.52], [-4.85, 0.36, 42.86], [-13.95, 0.36, 42.71], [-1.92, 2.23, 42.55], [-2.87, 0.36, 41.9], [-5.27, 0.36, 40.75], [-13.27, 0.36, 40.09], [-1.23, 2.23, 39.94], [-3.29, 0.36, 39.78], [-4.24, 2.23, 39.13], [-13.69, 0.36, 37.98], [-0.55, 2.23, 37.32], [-2.61, 0.36, 37.17], [-4.67, 2.23, 37.01], [-12.67, 2.23, 36.36], [-0.97, 2.26, 35.18], [-1.95, 0.4, 34.59], [-4.01, 2.24, 34.39], [-13.1, 2.25, 34.2], [-14.05, 0.35, 33.55], [-2.43, 0.33, 32.52], [-3.27, 2.26, 31.62], [-12.18, 2.27, 31.55], [-0.51, 0.28, 31.55], [-1.15, 2.15, 31.0], [-8.1, 4.1, 48.85], [-9.03, 2.23, 48.39], [-11.22, 4.11, 48.4], [-6.17, 4.1, 47.97], [-7.07, 2.23, 47.32], [-9.55, 2.23, 46.31], [-10.51, 4.11, 45.67], [-5.48, 4.1, 45.46], [-7.59, 2.23, 45.27], [-8.53, 4.11, 44.66], [-10.94, 4.1, 43.52], [-11.89, 2.23, 42.86], [-6.91, 2.23, 42.71], [-8.97, 4.1, 42.55], [-9.92, 2.23, 41.9], [-12.32, 2.23, 40.75], [-6.22, 2.23, 40.09], [-8.28, 4.1, 39.94], [-10.34, 2.23, 39.78], [-11.29, 4.11, 39.13], [-6.65, 2.23, 37.98], [-7.6, 4.11, 37.32], [-9.66, 2.23, 37.17], [-11.72, 4.1, 37.01], [-5.62, 4.11, 36.36], [-8.03, 4.1, 35.21], [-8.96, 2.21, 34.72], [-11.12, 4.11, 34.44], [-6.05, 4.11, 34.2], [-6.98, 2.2, 33.62], [-9.44, 2.16, 32.72], [-10.35, 3.98, 32.06], [-5.4, 4.19, 31.52], [-7.62, 2.11, 31.66], [-8.58, 3.85, 30.94], [-1.06, 5.98, 48.85], [-1.98, 4.1, 48.39], [-4.17, 5.98, 48.4], [-13.21, 5.98, 47.97], [-0.03, 4.1, 47.32], [-2.5, 4.11, 46.31], [-3.46, 5.98, 45.67], [-12.53, 5.98, 45.46], [-0.54, 4.1, 45.27], [-1.48, 5.98, 44.66], [-3.89, 5.98, 43.52], [-4.85, 4.11, 42.86], [-13.95, 4.1, 42.71], [-1.92, 5.98, 42.55], [-2.87, 4.11, 41.9], [-5.27, 4.1, 40.75], [-13.27, 4.11, 40.09], [-1.23, 5.98, 39.94], [-3.29, 4.1, 39.78], [-4.24, 5.98, 39.13], [-13.69, 4.1, 37.98], [-0.55, 5.98, 37.32], [-2.61, 4.1, 37.17], [-4.67, 5.98, 37.01], [-12.67, 5.98, 36.36], [-0.98, 5.98, 35.19], [-1.92, 4.09, 34.51], [-4.03, 6.0, 34.41], [-13.11, 5.99, 34.24], [-14.03, 4.16, 33.49], [-2.42, 4.17, 32.41], [-3.4, 6.03, 31.97], [-12.38, 6.14, 31.27], [-0.45, 4.18, 31.36], [-1.56, 6.09, 30.85], [-8.1, 0.35, 48.85], [-9.03, 5.98, 48.39], [-11.22, 0.36, 48.4], [-6.17, 0.35, 47.97], [-7.07, 5.98, 47.32], [-9.55, 5.98, 46.31], [-10.51, 0.36, 45.67], [-5.48, 0.36, 45.46], [-7.59, 5.98, 45.27], [-8.53, 0.36, 44.66], [-10.94, 0.36, 43.52], [-11.89, 5.98, 42.86], [-6.91, 5.98, 42.71], [-8.97, 0.36, 42.55], [-9.92, 5.98, 41.9], [-12.32, 5.98, 40.75], [-6.22, 5.98, 40.09], [-8.28, 0.36, 39.94], [-10.34, 5.98, 39.78], [-11.29, 0.36, 39.13], [-6.65, 5.98, 37.98], [-7.6, 0.36, 37.32], [-9.66, 5.98, 37.17], [-11.72, 0.36, 37.01], [-5.62, 0.36, 36.36], [-8.04, 0.35, 35.24], [-8.93, 5.98, 34.57], [-11.11, 0.3, 34.43], [-6.04, 0.36, 34.23], [-6.98, 6.01, 33.58], [-9.51, 5.88, 32.52], [-10.41, 0.31, 31.96], [-5.4, 0.42, 31.32], [-7.49, 5.95, 31.31], [-8.56, 0.38, 31.01]], "relaxed_positions_A": [[-0.38, 4.56, 7.84], [-3.91, 2.93, 7.84], [-2.79, 5.13, 7.15], [-6.31, 2.36, 7.15], [-0.02, 1.24, 9.39], [-3.55, 6.25, 9.39], [-2.7, 1.27, 9.48], [-6.23, 6.22, 9.48], [-0.03, 4.98, 11.66], [-3.56, 2.51, 11.66], [-2.69, 5.01, 11.6], [-6.21, 2.48, 11.6], [-0.0, 1.25, 13.78], [-3.53, 6.25, 13.78], [-2.65, 1.25, 13.78], [-6.18, 6.25, 13.78], [-0.0, 5.0, 15.95], [-3.53, 2.5, 15.95], [-2.65, 5.0, 15.95], [-6.18, 2.5, 15.95], [-0.0, 1.25, 18.11], [-3.53, 6.25, 18.11], [-2.65, 1.25, 18.11], [-6.18, 6.25, 18.11], [-0.0, 5.0, 20.28], [-3.53, 2.5, 20.28], [-2.65, 5.0, 20.28], [-6.18, 2.5, 20.28], [-0.0, 1.25, 22.44], [-3.53, 6.25, 22.44], [-2.65, 1.25, 22.44], [-6.18, 6.25, 22.44], [-14.07, 4.95, 24.62], [-3.46, 2.5, 24.66], [-2.63, 5.02, 24.56], [-6.11, 2.66, 24.46], [-0.2, 0.92, 26.6], [-3.57, 6.31, 26.65], [-2.77, 1.32, 26.96], [-6.23, 6.49, 26.81], [-0.15, 4.25, 29.0], [-3.55, 2.58, 29.34], [-2.63, 5.0, 28.68], [-6.16, 2.97, 28.77], [-7.43, 4.56, 7.84], [-10.96, 2.93, 7.84], [-9.83, 5.13, 7.15], [-13.36, 2.36, 7.15], [-7.07, 1.24, 9.39], [-10.6, 6.25, 9.39], [-9.75, 1.27, 9.48], [-13.27, 6.22, 9.48], [-7.08, 4.98, 11.66], [-10.6, 2.51, 11.66], [-9.74, 5.01, 11.6], [-13.26, 2.48, 11.6], [-7.05, 1.25, 13.78], [-10.57, 6.25, 13.78], [-9.7, 1.25, 13.78], [-13.23, 6.25, 13.78], [-7.05, 5.0, 15.95], [-10.57, 2.5, 15.95], [-9.7, 5.0, 15.95], [-13.23, 2.5, 15.95], [-7.05, 1.25, 18.11], [-10.57, 6.25, 18.11], [-9.7, 1.25, 18.11], [-13.23, 6.25, 18.11], [-7.05, 5.0, 20.28], [-10.57, 2.5, 20.28], [-9.7, 5.0, 20.28], [-13.23, 2.5, 20.28], [-7.05, 1.25, 22.44], [-10.57, 6.25, 22.44], [-9.7, 1.25, 22.44], [-13.23, 6.25, 22.44], [-7.07, 5.12, 24.68], [-10.61, 2.51, 24.53], [-9.72, 5.01, 24.6], [-13.26, 2.41, 24.64], [-6.85, 1.57, 26.7], [-10.7, 6.39, 26.63], [-9.53, 1.26, 26.61], [-13.3, 5.98, 26.93], [-7.23, 5.57, 29.06], [-10.77, 3.01, 28.02], [-9.96, 5.26, 28.9], [-13.04, 1.96, 28.68], [-1.06, 2.22, 48.86], [-1.98, 0.34, 48.39], [-4.17, 2.23, 48.4], [-13.21, 2.22, 47.97], [-0.03, 0.34, 47.33], [-2.5, 0.35, 46.32], [-3.46, 2.22, 45.68], [-12.53, 2.22, 45.46], [-0.54, 0.35, 45.27], [-1.48, 2.22, 44.67], [-3.89, 2.22, 43.52], [-4.85, 0.35, 42.87], [-13.95, 0.35, 42.71], [-1.92, 2.22, 42.56], [-2.87, 0.35, 41.9], [-5.27, 0.35, 40.75], [-13.27, 0.35, 40.1], [-1.23, 2.22, 39.94], [-3.29, 0.35, 39.79], [-4.24, 2.23, 39.13], [-13.69, 0.35, 37.99], [-0.55, 2.22, 37.33], [-2.61, 0.35, 37.17], [-4.67, 2.22, 37.02], [-12.67, 2.23, 36.36], [-0.96, 2.25, 35.19], [-1.95, 0.4, 34.6], [-4.01, 2.24, 34.41], [-13.09, 2.24, 34.2], [-14.04, 0.34, 33.56], [-2.42, 0.32, 32.54], [-3.26, 2.25, 31.63], [-12.18, 2.26, 31.55], [-0.51, 0.27, 31.56], [-1.15, 2.14, 31.03], [-8.1, 4.09, 48.86], [-9.03, 2.22, 48.39], [-11.22, 4.1, 48.4], [-6.17, 4.09, 47.97], [-7.07, 2.22, 47.33], [-9.55, 2.22, 46.32], [-10.51, 4.1, 45.68], [-5.48, 4.1, 45.46], [-7.59, 2.22, 45.27], [-8.53, 4.1, 44.67], [-10.94, 4.1, 43.52], [-11.89, 2.22, 42.87], [-6.9, 2.22, 42.71], [-8.96, 4.1, 42.56], [-9.92, 2.23, 41.9], [-12.32, 2.22, 40.75], [-6.22, 2.22, 40.1], [-8.28, 4.1, 39.94], [-10.34, 2.22, 39.79], [-11.29, 4.1, 39.13], [-6.65, 2.22, 37.99], [-7.6, 4.1, 37.33], [-9.66, 2.22, 37.17], [-11.72, 4.1, 37.02], [-5.62, 4.1, 36.36], [-8.03, 4.09, 35.22], [-8.95, 2.2, 34.72], [-11.11, 4.1, 34.45], [-6.04, 4.1, 34.2], [-6.98, 2.19, 33.63], [-9.43, 2.15, 32.73], [-10.35, 3.97, 32.06], [-5.39, 4.19, 31.54], [-7.61, 2.1, 31.66], [-8.57, 3.83, 30.97], [-1.06, 5.97, 48.86], [-1.98, 4.09, 48.39], [-4.17, 5.97, 48.4], [-13.21, 5.97, 47.97], [-0.03, 4.09, 47.33], [-2.5, 4.1, 46.32], [-3.46, 5.97, 45.68], [-12.53, 5.97, 45.46], [-0.54, 4.1, 45.27], [-1.48, 5.97, 44.67], [-3.89, 5.97, 43.52], [-4.85, 4.1, 42.87], [-13.95, 4.1, 42.71], [-1.92, 5.97, 42.56], [-2.87, 4.1, 41.9], [-5.27, 4.1, 40.75], [-13.27, 4.1, 40.1], [-1.23, 5.97, 39.94], [-3.29, 4.1, 39.79], [-4.24, 5.97, 39.13], [-13.69, 4.1, 37.99], [-0.55, 5.97, 37.33], [-2.61, 4.1, 37.17], [-4.67, 5.97, 37.02], [-12.67, 5.97, 36.36], [-0.98, 5.98, 35.2], [-1.91, 4.09, 34.51], [-4.02, 5.99, 34.42], [-13.1, 5.98, 34.24], [-14.02, 4.15, 33.51], [-2.41, 4.17, 32.42], [-3.41, 6.03, 31.98], [-12.37, 6.14, 31.3], [-0.44, 4.17, 31.37], [-1.57, 6.1, 30.84], [-8.1, 0.34, 48.86], [-9.03, 5.97, 48.39], [-11.22, 0.35, 48.4], [-6.17, 0.34, 47.97], [-7.07, 5.97, 47.33], [-9.55, 5.97, 46.32], [-10.51, 0.35, 45.68], [-5.48, 0.35, 45.46], [-7.59, 5.97, 45.27], [-8.53, 0.35, 44.67], [-10.94, 0.35, 43.52], [-11.89, 5.97, 42.87], [-6.9, 5.97, 42.71], [-8.96, 0.35, 42.56], [-9.92, 5.97, 41.9], [-12.32, 5.97, 40.75], [-6.22, 5.97, 40.1], [-8.28, 0.35, 39.94], [-10.34, 5.97, 39.79], [-11.29, 0.35, 39.13], [-6.65, 5.97, 37.99], [-7.6, 0.35, 37.33], [-9.66, 5.97, 37.17], [-11.72, 0.35, 37.02], [-5.62, 0.35, 36.36], [-8.04, 0.34, 35.24], [-8.92, 5.97, 34.57], [-11.1, 0.29, 34.44], [-6.02, 0.35, 34.22], [-6.98, 6.0, 33.6], [-9.5, 5.87, 32.53], [-10.4, 0.29, 31.99], [-5.4, 0.41, 31.38], [-7.48, 5.94, 31.32], [-8.56, 0.37, 31.02]], "largest_force_eV_per_A": 0.027}, "run_times": ["structure search with the learned potential PET-MAD and D3 (228 atoms): 441 s on 16 vCPUs (AMD EPYC).", "r²SCAN+rVV10 potentials and edges of a bulk crystal in our DFT code, 2 runs (4 to 5 atoms): 6 s each on 16 vCPUs (AMD EPYC).", "HSE06 band edges of a bulk crystal in our DFT code, 2 runs (4 to 5 atoms): 9 to 26 s each on 16 vCPUs (Intel Xeon).", "r²SCAN+rVV10 relaxation of a slab in our DFT code, 3 runs (88 to 228 atoms): 84 to 1,729 s each on 16 vCPUs (AMD EPYC).", "r²SCAN+rVV10 single point of a slab in our DFT code, 3 runs (88 to 228 atoms): 78 to 806 s each on 16 vCPUs (AMD EPYC, Intel Xeon)."]}